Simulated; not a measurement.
{"series": "On α-PdCl₂(110), one Pd atom takes one NMe₃ after another", "what_changes": "their number", "about": "These values are gathered from the members' own records, and the series may have further members that aren't given here. A pair of members is compared in the methods that have both. The methods disagree on it if two put it in opposite orders, each by more than any stated margin, and it's otherwise too close to tell if one is within that margin. Signs are counted likewise. A percentage is null where the mean size is within the margin. Agreement between methods doesn't show that they're right.", "quantities": [{"quantity": "the energy to take up the last ligand, in eV", "methods_and_checks": ["A model of a step in thermal atomic layer etching. Materials and reagents are varied systematically, so this pair needn't be a known or workable etch. Each value is the energy of its equation's right side less the left, so a large positive one is a very unfavourable step. What isn't in square brackets is a gas. Each gas is the one written molecule, though some would condense or form dimers, as those of Al and Ga do strongly. Plane-wave PAW DFT, with no zero-point terms. Learned potentials proposed the structures, r²SCAN+rVV10 converged them, and any other method is a single point on those. RPBE has no dispersion term, so can put a state that dispersion binds, as it does a large adsorbed molecule, far too high. This sort of step hasn't been checked against measurements on surfaces. With two or more ligands on the atom, one search alone can miss a far lower form. "], "members": [{"member": "1", "note": "[surface] + NMe₃ → [Pd with 1 NMe₃]. NMe₃ is trimethylamine. By a learned potential, the surface with 1 NMe₃ on its Pd atom is metastable by about 0.3 eV.", "r²SCAN+rVV10": -0.5, "HSE06-D3(BJ)": -0.35, "rev-vdW-DF2": -0.47, "RPBE": 0.06}, {"member": "2", "note": "[Pd with 1 NMe₃] + NMe₃ → [Pd with 2 NMe₃]. With 2 NMe₃, 1 of the surface's own Cl has gone to a new site, and that state's energy includes this, on which the methods can differ much. NMe₃ is trimethylamine. By a learned potential, the surface with 2 NMe₃ on its Pd atom is metastable by about 0.6 eV.", "r²SCAN+rVV10": -0.54, "HSE06-D3(BJ)": -0.42, "rev-vdW-DF2": -0.49, "RPBE": 0.34}], "agreement": {"margin": 0.03, "all methods but RPBE": {"on_each_member's_sign": {"agree": 2, "disagree": 0}, "on_each_pair's_order": {"agree": 0, "disagree": 0, "too_close_to_tell": 1}}, "all methods": {"on_each_member's_sign": {"agree": 0, "disagree": 2}, "on_each_pair's_order": {"agree": 0, "disagree": 1}}, "HSE06-D3(BJ) against r²SCAN+rVV10": {"on_each_member's_sign": {"agree": 2, "disagree": 0}, "on_each_pair's_order": {"agree": 1, "disagree": 0}, "mean_difference": 0.135, "mean_absolute_difference_as_percent_of_the_mean_size": 26.0, "mean_absolute_difference_in_changes_between_members_as_percent_of_their_mean_size": 75.0}, "rev-vdW-DF2 against r²SCAN+rVV10": {"on_each_member's_sign": {"agree": 2, "disagree": 0}, "on_each_pair's_order": {"agree": 0, "disagree": 0, "too_close_to_tell": 1}, "mean_difference": 0.04, "mean_absolute_difference_as_percent_of_the_mean_size": 7.7, "mean_absolute_difference_in_changes_between_members_as_percent_of_their_mean_size": 50.0}, "RPBE against r²SCAN+rVV10": {"on_each_member's_sign": {"agree": 0, "disagree": 2}, "on_each_pair's_order": {"agree": 0, "disagree": 1}, "mean_difference": 0.72, "mean_absolute_difference_as_percent_of_the_mean_size": 138.5, "mean_absolute_difference_in_changes_between_members_as_percent_of_their_mean_size": 800.0}}}, {"quantity": "the energy for the atom to leave with its ligands, in eV", "methods_and_checks": ["A model of a step in thermal atomic layer etching. Materials and reagents are varied systematically, so this pair needn't be a known or workable etch. Each value is the energy of its equation's right side less the left, so a large positive one is a very unfavourable step. What isn't in square brackets is a gas. Each gas is the one written molecule, though some would condense or form dimers, as those of Al and Ga do strongly. Plane-wave PAW DFT, with no zero-point terms. Learned potentials proposed the structures, r²SCAN+rVV10 converged them, and any other method is a single point on those. RPBE has no dispersion term, so can put a state that dispersion binds, as it does a large adsorbed molecule, far too high. This sort of step hasn't been checked against measurements on surfaces. With two or more ligands on the atom, one search alone can miss a far lower form. "], "members": [{"member": "1", "note": "[Pd with 1 NMe₃] → [vacancy] + PdCl₂(NMe₃). By a learned potential, the surface with 1 NMe₃ on its Pd atom is metastable by about 0.3 eV. In r²SCAN+rVV10 the vacancy can heal by 1.3 eV.", "r²SCAN+rVV10": 3.88, "HSE06-D3(BJ)": 4.13, "rev-vdW-DF2": 3.37, "RPBE": 1.13}, {"member": "2", "note": "[Pd with 2 NMe₃] → [vacancy] + PdCl₂(NMe₃)₂. With 2 NMe₃, 1 of the surface's own Cl has gone to a new site, and that state's energy includes this, on which the methods can differ much. By a learned potential, the surface with 2 NMe₃ on its Pd atom is metastable by about 0.6 eV. In r²SCAN+rVV10 the vacancy can heal by 1.3 eV.", "r²SCAN+rVV10": 2.58, "HSE06-D3(BJ)": 2.84, "rev-vdW-DF2": 2.15, "RPBE": -0.22}], "agreement": {"margin": 0.03, "all methods but RPBE": {"on_each_member's_sign": {"agree": 2, "disagree": 0}, "on_each_pair's_order": {"agree": 1, "disagree": 0}}, "all methods": {"on_each_member's_sign": {"agree": 1, "disagree": 1}, "on_each_pair's_order": {"agree": 1, "disagree": 0}}, "HSE06-D3(BJ) against r²SCAN+rVV10": {"on_each_member's_sign": {"agree": 2, "disagree": 0}, "on_each_pair's_order": {"agree": 1, "disagree": 0}, "mean_difference": 0.255, "mean_absolute_difference_as_percent_of_the_mean_size": 7.9, "mean_absolute_difference_in_changes_between_members_as_percent_of_their_mean_size": 0.8}, "rev-vdW-DF2 against r²SCAN+rVV10": {"on_each_member's_sign": {"agree": 2, "disagree": 0}, "on_each_pair's_order": {"agree": 1, "disagree": 0}, "mean_difference": -0.47, "mean_absolute_difference_as_percent_of_the_mean_size": 14.6, "mean_absolute_difference_in_changes_between_members_as_percent_of_their_mean_size": 6.2}, "RPBE against r²SCAN+rVV10": {"on_each_member's_sign": {"agree": 1, "disagree": 1}, "on_each_pair's_order": {"agree": 1, "disagree": 0}, "mean_difference": -2.78, "mean_absolute_difference_as_percent_of_the_mean_size": 85.9, "mean_absolute_difference_in_changes_between_members_as_percent_of_their_mean_size": 3.8}}}, {"quantity": "the energy of the whole removal from this site, in eV", "methods_and_checks": ["A model of a step in thermal atomic layer etching. Materials and reagents are varied systematically, so this pair needn't be a known or workable etch. Each value is the energy of its equation's right side less the left, so a large positive one is a very unfavourable step. What isn't in square brackets is a gas. Each gas is the one written molecule, though some would condense or form dimers, as those of Al and Ga do strongly. Plane-wave PAW DFT, with no zero-point terms. Learned potentials proposed the structures, r²SCAN+rVV10 converged them, and any other method is a single point on those. RPBE has no dispersion term, so can put a state that dispersion binds, as it does a large adsorbed molecule, far too high. This sort of step hasn't been checked against measurements on surfaces. With two or more ligands on the atom, one search alone can miss a far lower form. "], "members": [{"member": "1", "note": "[surface] + NMe₃ → [vacancy] + PdCl₂(NMe₃). In r²SCAN+rVV10 the vacancy can heal by 1.3 eV.", "r²SCAN+rVV10": 3.38, "HSE06-D3(BJ)": 3.77, "rev-vdW-DF2": 2.9, "RPBE": 1.2}, {"member": "2", "note": "[surface] + 2 NMe₃ → [vacancy] + PdCl₂(NMe₃)₂. In r²SCAN+rVV10 the vacancy can heal by 1.3 eV.", "r²SCAN+rVV10": 1.54, "HSE06-D3(BJ)": 2.07, "rev-vdW-DF2": 1.2, "RPBE": 0.18}], "agreement": {"margin": 0.03, "all methods but RPBE": {"on_each_member's_sign": {"agree": 2, "disagree": 0}, "on_each_pair's_order": {"agree": 1, "disagree": 0}}, "all methods": {"on_each_member's_sign": {"agree": 2, "disagree": 0}, "on_each_pair's_order": {"agree": 1, "disagree": 0}}, "HSE06-D3(BJ) against r²SCAN+rVV10": {"on_each_member's_sign": {"agree": 2, "disagree": 0}, "on_each_pair's_order": {"agree": 1, "disagree": 0}, "mean_difference": 0.46, "mean_absolute_difference_as_percent_of_the_mean_size": 18.7, "mean_absolute_difference_in_changes_between_members_as_percent_of_their_mean_size": 7.6}, "rev-vdW-DF2 against r²SCAN+rVV10": {"on_each_member's_sign": {"agree": 2, "disagree": 0}, "on_each_pair's_order": {"agree": 1, "disagree": 0}, "mean_difference": -0.41, "mean_absolute_difference_as_percent_of_the_mean_size": 16.7, "mean_absolute_difference_in_changes_between_members_as_percent_of_their_mean_size": 7.6}, "RPBE against r²SCAN+rVV10": {"on_each_member's_sign": {"agree": 2, "disagree": 0}, "on_each_pair's_order": {"agree": 1, "disagree": 0}, "mean_difference": -1.77, "mean_absolute_difference_as_percent_of_the_mean_size": 72.0, "mean_absolute_difference_in_changes_between_members_as_percent_of_their_mean_size": 44.6}}}, {"quantity": "the energy of the whole removal from the bulk crystal, in eV", "methods_and_checks": ["A model of a step in thermal atomic layer etching. Materials and reagents are varied systematically, so this pair needn't be a known or workable etch. Each value is the energy of its equation's right side less the left, so a large positive one is a very unfavourable step. What isn't in square brackets is a gas. Each gas is the one written molecule, though some would condense or form dimers, as those of Al and Ga do strongly. Plane-wave PAW DFT, with no zero-point terms. Learned potentials proposed the structures, r²SCAN+rVV10 converged them, and any other method is a single point on those. RPBE has no dispersion term, so can put a state that dispersion binds, as it does a large adsorbed molecule, far too high. This sort of step hasn't been checked against measurements on surfaces. With two or more ligands on the atom, one search alone can miss a far lower form. "], "members": [{"member": "1", "note": "[Pd's share of the crystal] + NMe₃ → PdCl₂(NMe₃).", "r²SCAN+rVV10": 1.08, "HSE06-D3(BJ)": 1.23, "rev-vdW-DF2": 0.97, "RPBE": 0.3}, {"member": "2", "note": "[Pd's share of the crystal] + 2 NMe₃ → PdCl₂(NMe₃)₂.", "r²SCAN+rVV10": -0.75, "HSE06-D3(BJ)": -0.47, "rev-vdW-DF2": -0.73, "RPBE": -0.72}], "agreement": {"margin": 0.03, "all methods but RPBE": {"on_each_member's_sign": {"agree": 2, "disagree": 0}, "on_each_pair's_order": {"agree": 1, "disagree": 0}}, "all methods": {"on_each_member's_sign": {"agree": 2, "disagree": 0}, "on_each_pair's_order": {"agree": 1, "disagree": 0}}, "HSE06-D3(BJ) against r²SCAN+rVV10": {"on_each_member's_sign": {"agree": 2, "disagree": 0}, "on_each_pair's_order": {"agree": 1, "disagree": 0}, "mean_difference": 0.215, "mean_absolute_difference_as_percent_of_the_mean_size": 23.5, "mean_absolute_difference_in_changes_between_members_as_percent_of_their_mean_size": 7.1}, "rev-vdW-DF2 against r²SCAN+rVV10": {"on_each_member's_sign": {"agree": 2, "disagree": 0}, "on_each_pair's_order": {"agree": 1, "disagree": 0}, "mean_difference": -0.045, "mean_absolute_difference_as_percent_of_the_mean_size": 7.1, "mean_absolute_difference_in_changes_between_members_as_percent_of_their_mean_size": 7.1}, "RPBE against r²SCAN+rVV10": {"on_each_member's_sign": {"agree": 2, "disagree": 0}, "on_each_pair's_order": {"agree": 1, "disagree": 0}, "mean_difference": -0.375, "mean_absolute_difference_as_percent_of_the_mean_size": 44.3, "mean_absolute_difference_in_changes_between_members_as_percent_of_their_mean_size": 44.3}}}]}